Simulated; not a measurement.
{"material": "Fm-3m Rb₂S(110) on R-3m SrCN₂(01-12)", "family": "junctions of semiconductors and insulators", "design": {"substrate": "SrCN2", "film": "Rb2S", "fit": 1}, "method": "One abrupt interface between two stoichiometric slabs in vacuum, at 0 K, with the film strained to the substrate. Indices are on the axes of each space group's standard setting. Each crystal was relaxed beforehand in r²SCAN+rVV10 in VASP. The learned potential PET-MAD ranked its faces and endings, and with D3 chose the arrangement, and but for magnetic metals and some other magnets set the film's thinning and inner displacements and each slab's far face, which DFT holds as they are. r²SCAN+rVV10 in our DFT code (PAW, 480 eV, dipole correction) relaxed up to 6 Å on each side of the interface, and the same atoms of each slab alone, for up to three pairs of endings. The values are those of the pair with the highest work of separation less the cost of its two cuts, which is the potential's less what the bare slabs gain in DFT. Band edges are those of the unstrained bulk crystals in HSE06, plus any spin–orbit shift from r²SCAN in VASP, lined up by the atoms' potentials in each slab's middle, and followed to the interface along any field there.", "check_against_measurements": {"summary": "The valence offsets were compared with published measurements on 103 pairs, whatever face was measured, and the conduction offsets on 40, many of them derived from measured gaps. They were 0.91 and 0.93 eV off (root mean square). Half of the valence offsets were within 0.38 eV, but 19 missed by over 1 eV, and the worst by 3.9 eV. Sorted afterwards, those with a face that is said to be made neutral by a partly filled plane, or with a warning of a field, did no better than predicting no change, and those with a gap of over 6 eV were about 1.2 eV off. The work and the dipole are unchecked. About a fifth of the library was added after this comparison: most of its magnets, ordered alloys and semimetals, every crystal of over 24 atoms, and those with Pr, Nd or a noble gas.", "properties": {"valence offset": {"bar": "missed, with a mean error in a change of 0.92 eV, against a bar of 0.35 and 1.76 for predicting no change", "least_change_taken_as_resolved": "0.95 eV"}, "conduction offset": {"bar": "missed, with a mean error in a change of 0.70 eV, against a bar of 0.35 and 1.42 for predicting no change", "least_change_taken_as_resolved": "0.95 eV"}}}, "known_limit": "Our DFT code often warns that a k-mesh, which is shifted off Γ, lacks the crystal's symmetry. For 107 bulk crystals with that warning, the HSE06 gaps were within 0.1 eV of VASP's. Its effect on the slabs is untested.", "warnings": ["Nothing tests how far the two crystals would react in time, or whether this interface could be grown. Other faces, endings or oxygen contents can give very different values."], "substrate": {"formula": "SrCN2", "space_group": "R-3m", "lattice_lengths_A": [3.952, 3.952, 15.122], "face": "(01-12)", "cells_in_the_ending": 1, "outer_planes_before_relaxing": "N, SrC at 0.5 Å, N at 1.0 Å", "on_the_relaxed_bare_face": "each element's outermost atom lies at a depth of 0.0 Å for N, 0.4 Å for C and 0.4 Å for Sr", "hse06_gap_eV": 4.41, "r2scan_rvv10_gap_without_spin_orbit_coupling_eV": 3.46, "spin_orbit_coupling_included": true, "bare_ionisation_energy_eV": 5.08, "bare_electron_affinity_eV": 0.67}, "film": {"formula": "Rb2S", "space_group": "Fm-3m", "lattice_lengths_A": [7.717, 7.717, 7.717], "face": "(110)", "cells_in_the_ending": 1, "outer_planes_before_relaxing": "Rb₂S, Rb₂S at 2.7 Å", "on_the_relaxed_bare_face": "each element's outermost atom lies at a depth of 0.0 Å for Rb and 0.3 Å for S", "note": "The lattice lengths are the unstrained crystal's, and the bare levels the strained film's.", "hse06_gap_eV": 2.96, "r2scan_rvv10_gap_without_spin_orbit_coupling_eV": 2.27, "spin_orbit_coupling_included": true, "bare_ionisation_energy_eV": 4.08, "bare_electron_affinity_eV": 1.12}, "fit": "1 cell of Rb₂S(110) on 2 of SrCN₂(01-12), with [1-10] along [01-1-1], in 43.7 Å² and 69 atoms; the film is strained by +2.4% and +1.4% in the plane and −1.5% along its normal", "values": {"valence_offset_eV": 0.45, "conduction_offset_eV": -0.99, "work_of_separation_J_per_m2": 0.61, "shortest_distance_across_A": 2.89, "interface_dipole_eV": -0.54, "alignment": "straddling (type I), with the lower conduction edge in Rb₂S and the higher valence edge in Rb₂S"}, "standard_errors": {}, "definitions": {"valence_offset_eV": "The film's valence edge less the substrate's.", "conduction_offset_eV": "The film's conduction edge less the substrate's.", "work_of_separation_J_per_m2": "The energy to part the interface into two relaxed slabs, with the film still strained.", "shortest_distance_across_A": "The shortest distance between an atom of the substrate and one of the film.", "interface_dipole_eV": "How far joining raises the film's levels against the substrate's, from where a common vacuum level puts them."}, "search": ["the learned potential PET-MAD, with D3's dispersion, relaxed 32 placings, and has a work of separation of 0.65 J/m² for this one", "SrCN₂ ends, before relaxing and in one cell of its face, in N, SrC at 0.5 Å, N at 1.0 Å", "Rb₂S ends, before relaxing and in one cell of its face, in Rb₂S, Rb₂S at 2.7 Å"], "other_endings": [], "bonding": "shortest distance across 2.89 Å (Rb–N, the film's atom first); contacts within 1.17 times their covalent radii and 0.7 Å of both atoms' shortest: Rb–N 4.6 per nm² at 2.89 Å, S–Sr 2.3 per nm² at 3.02 Å, Rb–C 4.6 per nm² at 3.19 Å", "structure": {"cell_A": [[0.0, 5.533, 0.0], [-7.904, 0.0, 0.0], [0.0, 0.0, 50.4]], "symbols": "N Sr C N N Sr C N N Sr C N N Sr C N N Sr C N N Sr C N N Sr C N N Sr C N N Sr C N N Sr C N N Sr C N N Sr C N Rb Rb S Rb Rb S Rb Rb S Rb Rb S Rb Rb S Rb Rb S Rb Rb S", "substrate_atoms": 48, "positions_from_the_learned_potential_A": [[-7.9, 2.3, 7.63], [-1.97, 3.84, 8.03], [-3.95, 1.14, 7.98], [-3.95, 5.49, 8.37], [-1.98, 3.76, 10.59], [-3.95, 5.4, 11.03], [-1.98, 2.62, 11.07], [-1.98, 1.5, 11.55], [-0.0, 5.19, 13.66], [-1.98, 1.3, 14.17], [-3.95, 4.07, 14.17], [-3.95, 2.94, 14.68], [-1.98, 1.07, 16.78], [-3.95, 2.71, 17.29], [-1.98, 5.48, 17.29], [-1.98, 4.35, 17.79], [-0.0, 2.5, 19.93], [-1.94, 4.17, 20.41], [-3.95, 1.41, 20.34], [-3.95, 0.26, 20.77], [-2.01, 4.04, 23.07], [-3.95, 0.19, 23.27], [-2.02, 2.88, 23.47], [-2.03, 1.73, 23.89], [-3.95, 2.3, 7.63], [-5.93, 3.84, 8.03], [-7.9, 1.14, 7.98], [-7.9, 5.49, 8.37], [-5.93, 3.76, 10.59], [-7.9, 5.4, 11.03], [-5.93, 2.62, 11.07], [-5.93, 1.5, 11.55], [-3.95, 5.19, 13.66], [-5.93, 1.3, 14.17], [0.0, 4.07, 14.17], [-7.9, 2.94, 14.68], [-5.93, 1.07, 16.78], [0.0, 2.71, 17.29], [-5.93, 5.48, 17.29], [-5.93, 4.35, 17.79], [-3.95, 2.56, 19.91], [-5.96, 4.17, 20.41], [-0.0, 1.39, 20.46], [-7.9, 0.28, 20.99], [-5.89, 4.04, 23.07], [-7.9, 0.1, 23.7], [-5.89, 2.88, 23.47], [-5.88, 1.73, 23.89], [-6.08, 2.52, 42.76], [-1.83, 2.52, 42.77], [-0.0, 5.29, 42.52], [-2.02, 5.28, 39.99], [-5.87, 5.29, 39.99], [-3.95, 2.52, 40.15], [-5.94, 2.52, 37.36], [-1.95, 2.52, 37.36], [-7.9, 5.28, 37.36], [-1.99, 5.28, 34.67], [-5.9, 5.28, 34.67], [-3.94, 2.51, 34.67], [-5.94, 2.52, 31.98], [-1.95, 2.52, 31.98], [-7.9, 5.28, 31.98], [-2.03, 5.28, 29.31], [-5.87, 5.29, 29.31], [-3.95, 2.51, 29.31], [-6.03, 2.54, 26.63], [-1.86, 2.54, 26.64], [-7.9, 5.29, 26.75]], "relaxed_positions_A": [[-7.9, 2.3, 7.63], [-1.97, 3.84, 8.03], [-3.95, 1.14, 7.98], [-3.95, 5.49, 8.37], [-1.98, 3.76, 10.59], [-3.95, 5.4, 11.03], [-1.98, 2.62, 11.07], [-1.98, 1.5, 11.55], [0.0, 5.19, 13.66], [-1.98, 1.3, 14.17], [-3.95, 4.07, 14.17], [-3.95, 2.94, 14.68], [-1.98, 1.07, 16.78], [-3.95, 2.71, 17.29], [-1.98, 5.48, 17.29], [-1.98, 4.35, 17.79], [0.0, 2.49, 19.91], [-1.94, 4.15, 20.4], [-3.95, 1.4, 20.33], [-3.95, 0.25, 20.77], [-2.03, 4.03, 23.05], [-3.95, 0.18, 23.28], [-2.02, 2.86, 23.43], [-2.01, 1.7, 23.84], [-3.95, 2.3, 7.63], [-5.93, 3.84, 8.03], [-7.9, 1.14, 7.98], [-7.9, 5.49, 8.37], [-5.93, 3.76, 10.59], [-7.9, 5.4, 11.03], [-5.93, 2.62, 11.07], [-5.93, 1.5, 11.55], [-3.95, 5.19, 13.66], [-5.93, 1.3, 14.17], [0.0, 4.07, 14.17], [-7.9, 2.94, 14.68], [-5.93, 1.07, 16.78], [0.0, 2.71, 17.29], [-5.93, 5.48, 17.29], [-5.93, 4.35, 17.79], [-3.95, 2.55, 19.9], [-5.96, 4.15, 20.4], [-0.0, 1.37, 20.44], [-7.9, 0.26, 20.97], [-5.88, 4.03, 23.04], [-7.9, 0.07, 23.69], [-5.88, 2.86, 23.43], [-5.89, 1.7, 23.84], [-6.08, 2.52, 42.73], [-1.84, 2.52, 42.74], [-0.01, 5.29, 42.49], [-2.02, 5.28, 39.95], [-5.88, 5.29, 39.96], [-3.95, 2.52, 40.12], [-5.94, 2.52, 37.32], [-1.96, 2.52, 37.32], [-7.9, 5.28, 37.32], [-1.99, 5.28, 34.64], [-5.91, 5.28, 34.64], [-3.95, 2.51, 34.64], [-5.94, 2.52, 31.95], [-1.96, 2.52, 31.95], [-7.9, 5.28, 31.95], [-2.01, 5.28, 29.29], [-5.88, 5.28, 29.29], [-3.95, 2.52, 29.25], [-6.04, 2.53, 26.6], [-1.86, 2.53, 26.6], [-7.9, 5.27, 26.69]], "largest_force_eV_per_A": 0.058}, "run_times": ["structure search with the learned potential PET-MAD and D3 (69 atoms): 167 s on 16 vCPUs (AMD EPYC).", "r²SCAN+rVV10 potentials and edges of a bulk crystal in our DFT code, 2 runs (3 to 4 atoms): 4 to 8 s each on 16 vCPUs (AMD EPYC).", "HSE06 band edges of a bulk crystal in our DFT code, 2 runs (3 to 4 atoms): 5 to 6 s each on 16 vCPUs (AMD EPYC).", "r²SCAN+rVV10 relaxation of a slab in our DFT code, 3 runs (21 to 69 atoms): 37 to 115 s each on 16 vCPUs (Intel Xeon).", "r²SCAN+rVV10 single point of a slab in our DFT code, 3 runs (21 to 69 atoms): 16 to 79 s each on 16 vCPUs (Intel Xeon)."]}